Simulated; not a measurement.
{"material": "amorphous As₂₅Se₆₅.₂Te₉.₈", "family": "chalcogenide glasses", "design": {"Ge": 0, "As": 25, "Sb": 0, "Si": 0, "Ga": 0, "chalcogens": {"Se": 87, "Te": 13}}, "nominal_atomic_percent": {"As": 25, "Se": 65.25, "Te": 9.75}, "method": "One small cell of this glass, which a learned potential quenched from the melt. r²SCAN-D3 in the DFT code relaxed the atoms without spin, in a cell whose volume the potential had set, and HSE06 was run on the result. A gap lies between a cell's highest filled and lowest empty levels at Γ. The gap without tail states leaves about four orbitals per hundred atoms out of each band. The formation energy is from the elements' crystals, with no correction. The quench is many orders of magnitude faster than any real melt's, and the glass has no hydrogen or pores, so a deposited film may be denser or lighter. This composition may crystallise or unmix when it is really melted. In tests r²SCAN-D3 lowered the potential's resting cells by 20 to 75 meV/atom, so the potential's structures are approximate.", "check_against_measurements": "None of these values has been checked against measurements.", "atoms_in_the_cell": {"As": 20, "Se": 53, "Te": 8}, "shows_crystalline_order": false, "formation_energy_ev_per_atom": 0.023, "r2scan_gap_ev": 0.443, "r2scan_gap_without_tail_states_ev": 1.418, "hse06_gap_ev": 0.66, "hse06_gap_without_tail_states_ev": 1.911, "relaxation": {"converged": true, "steps": 46, "energy_change_ev": -2.757, "largest_force_left_ev_per_angstrom": 0.043}, "structure_from_the_learned_potential": {"cubic_cell_side_angstrom": 13.611, "positions_angstrom": {"As": [[2.888, 2.716, 0.608], [0.149, 2.329, 8.306], [6.603, 1.97, 0.547], [8.012, 7.299, 3.848], [11.508, 11.554, 10.883], [9.606, 12.981, 0.069], [12.245, 6.263, 8.972], [0.539, 6.659, 5.349], [6.876, 4.52, 5.456], [1.317, 0.85, 5.257], [12.371, 12.587, 7.678], [7.111, 1.226, 4.11], [4.501, 8.043, 4.258], [2.633, 8.969, 7.379], [3.766, 5.982, 6.88], [12.563, 13.047, 1.622], [11.438, 5.938, 13.533], [8.4, 5.836, 12.236], [9.516, 4.482, 7.947], [7.974, 12.212, 5.831]], "Se": [[9.868, 6.633, 8.934], [4.214, 5.367, 9.173], [9.906, 7.649, 12.776], [5.24, 7.704, 12.453], [3.471, 13.57, 4.641], [11.541, 11.515, 5.598], [12.755, 9.383, 13.576], [11.551, 6.43, 2.296], [10.493, 11.887, 2.036], [0.918, 10.962, 13.274], [11.445, 4.319, 6.382], [2.93, 8.488, 2.439], [0.038, 0.86, 10.247], [6.768, 12.475, 3.673], [4.492, 4.033, 5.612], [2.441, 0.483, 13.258], [3.902, 3.826, 12.337], [1.715, 4.452, 11.622], [11.695, 0.402, 13.059], [10.342, 3.193, 9.857], [13.332, 2.842, 2.241], [6.448, 8.278, 9.043], [6.838, 8.963, 11.262], [11.443, 9.58, 9.434], [6.57, 6.27, 0.163], [6.514, 5.92, 9.254], [3.41, 11.034, 10.33], [6.224, 13.168, 0.39], [12.21, 4.426, 10.592], [5.333, 0.244, 7.664], [4.82, 2.457, 2.077], [9.503, 11.084, 12.151], [8.399, 1.879, 2.168], [1.423, 5.479, 7.265], [9.618, 4.338, 0.067], [0.567, 8.925, 6.163], [12.152, 1.24, 6.831], [6.783, 12.036, 7.976], [7.199, 6.857, 6.091], [11.916, 1.219, 3.131], [1.84, 10.943, 8.573], [7.685, 1.217, 10.693], [4.099, 9.954, 5.699], [12.947, 8.071, 10.444], [2.195, 1.422, 7.423], [9.584, 10.395, 6.23], [11.712, 6.547, 5.692], [6.439, 9.013, 3.19], [6.967, 5.237, 3.145], [10.464, 12.835, 9.122], [2.554, 9.674, 12.087], [8.983, 0.774, 5.607], [0.458, 11.638, 3.534]], "Te": [[6.044, 13.007, 11.467], [1.258, 6.574, 12.966], [12.615, 8.751, 2.453], [6.463, 2.288, 8.726], [1.46, 3.255, 4.075], [2.476, 6.056, 1.812], [2.535, 0.904, 10.737], [2.713, 12.211, 2.627]]}}, "structure_relaxed_by_dft": {"cubic_cell_side_angstrom": 13.611, "positions_angstrom": {"As": [[2.662, 2.85, 0.305], [13.413, 2.535, 8.298], [6.04, 1.465, 0.098], [7.935, 6.677, 3.756], [11.699, 11.305, 10.759], [9.367, 12.64, 13.442], [12.232, 5.788, 9.496], [0.867, 6.52, 5.639], [6.933, 4.283, 5.779], [1.225, 0.821, 5.407], [12.577, 12.702, 7.563], [6.857, 1.041, 3.625], [4.69, 7.999, 4.362], [2.734, 9.173, 7.107], [4.04, 6.19, 7.361], [12.24, 13.518, 1.365], [11.052, 6.38, 0.268], [8.29, 5.168, 12.638], [9.681, 4.311, 7.923], [7.971, 11.984, 5.295]], "Se": [[9.946, 6.405, 8.938], [4.346, 6.305, 9.75], [9.418, 7.285, 12.386], [5.147, 7.39, 12.9], [3.537, 0.252, 4.964], [11.953, 11.67, 5.363], [13.09, 10.43, 13.547], [10.899, 7.922, 2.148], [10.49, 11.943, 1.882], [1.747, 10.705, 13.213], [11.276, 4.453, 6.026], [3.126, 8.377, 2.573], [13.453, 0.935, 10.102], [6.138, 12.362, 3.425], [4.768, 3.938, 6.792], [2.108, 0.621, 12.972], [3.815, 3.975, 12.163], [1.649, 4.684, 11.651], [11.163, 0.484, 12.807], [10.725, 2.866, 9.702], [13.377, 2.908, 2.112], [7.066, 8.872, 10.02], [6.313, 9.283, 12.358], [11.863, 9.401, 9.305], [6.555, 5.941, 0.532], [6.7, 6.619, 9.802], [3.669, 10.379, 10.103], [5.784, 12.658, 13.523], [11.573, 4.32, 11.329], [5.772, 0.842, 7.334], [4.442, 2.086, 1.794], [9.648, 10.771, 11.863], [7.977, 1.528, 1.514], [1.718, 5.778, 7.784], [9.642, 4.53, 0.937], [0.681, 8.954, 5.855], [12.008, 1.296, 6.76], [6.684, 12.374, 7.502], [7.538, 6.593, 6.16], [11.514, 1.672, 2.86], [2.311, 11.189, 8.346], [7.908, 0.672, 10.556], [4.272, 10.091, 5.472], [13.061, 7.76, 10.575], [2.028, 1.909, 7.389], [9.971, 10.549, 5.68], [12.147, 6.635, 6.231], [6.708, 8.695, 3.262], [6.385, 4.828, 3.468], [10.6, 12.281, 8.827], [2.448, 9.068, 11.61], [8.899, 0.506, 4.898], [0.732, 12.004, 3.308]], "Te": [[5.913, 12.683, 10.959], [0.988, 6.573, 13.544], [13.219, 8.881, 2.064], [6.632, 2.454, 9.307], [1.161, 3.218, 4.238], [2.58, 5.882, 2.021], [2.38, 0.691, 10.487], [2.992, 12.762, 2.74]]}}, "run_times": ["a learned potential's quench at 0.5 K/ps in LAMMPS, 4 melts to a run, 4 runs (400 atoms): 4,493 to 4,528 s each on 4 vCPUs (AMD EPYC).", "a learned potential's quench of 6 small cells in LAMMPS (80 atoms): 227 s on 4 vCPUs (AMD EPYC).", "r²SCAN-D3 relaxation, 6 runs (78 to 81 atoms): 218 to 901 s each on 16 vCPUs (AMD EPYC, Intel Xeon).", "r²SCAN-D3 single point, 6 runs (78 to 81 atoms): 10 to 23 s each on 16 vCPUs (AMD EPYC, Intel Xeon).", "HSE06 single point, 6 runs (78 to 81 atoms): 30 to 57 s each on 16 vCPUs (AMD EPYC, Intel Xeon)."]}